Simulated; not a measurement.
{"formula": "Ba4Cu2O7", "space_group": "P2_1/c", "property": "infrared spectrum", "method": {"name": "r²SCAN, from the harmonic vibrations at Γ and the Born charges", "program": "dft", "known_error": "In our tests of r²SCAN on 200 measured infrared and Raman lines of 41 crystals, half of the frequencies were within 1.6% and nine in ten within 7%, soft ones worst, but no intensity was compared with a measurement."}, "notes": ["By symmetry, the optical modes are 18Ag + 18Bg, seen in Raman spectra alone; and 20Au + 19Bu, seen in infrared spectra alone.", "Only a few kinds of bond are examined in naming a mode's motion, so it may also stretch others.", "The lines are at their harmonic, transverse frequencies. Stability away from Γ wasn't calculated. Intensities are areas, averaged over directions and for a mole of the formula as it's written. A relative one has the largest as 100, and is null where symmetry forbids the line. Brackets give the direction of the field that is absorbed. Only the main shares of the kinetic energy are given.", "The remaining notes are on the crystal's structure and ground state.", "In our tests on oxides and fluorides of Cu or Ag that is beyond divalent, the gap in r²SCAN was typically 45 to 65% narrower than HSE06's, which may itself be too wide."], "structure": {"cell": {"a": 7.016, "b": 5.73, "c": 11.353, "beta": 113.91}, "sites": [["Ba", "4e", 0.2869, 0.2407, 0.9387], ["Ba", "4e", 0.2871, 0.7361, 0.7051], ["Cu", "4e", 0.0002, 0.7451, 0.3838], ["O", "2a", 0, 0, 0], ["O", "4e", -0.0001, 0.0201, 0.7232], ["O", "4e", 0.2938, 0.2399, 0.6851], ["O", "4e", 0.2943, 0.743, 0.9616]], "relaxed_in": "r²SCAN", "starting_structure": "a guess, made by putting other elements into another crystal's structure, and relaxing or resizing it with learned potentials"}, "values": {"infrared_active_lines": 39, "strongest_line_cm-1": 486, "its_intensity_km_per_mol": 1932, "total_intensity_km_per_mol": 7349, "highest_polar_longitudinal_frequency_cm-1": 611, "lines": [{"frequency_cm-1": 71, "symmetry": "Ag", "relative_intensity": null, "raman_active": true, "kinetic_energy": "Ba 83%"}, {"frequency_cm-1": 74, "symmetry": "Bg", "relative_intensity": null, "raman_active": true, "kinetic_energy": "Ba 83%"}, {"frequency_cm-1": 79, "symmetry": "Bu (⊥ b)", "relative_intensity": 0, "raman_active": false, "kinetic_energy": "Ba 78%"}, {"frequency_cm-1": 79, "symmetry": "Au (∥ b)", "relative_intensity": 0, "raman_active": false, "kinetic_energy": "Ba 84%"}, {"frequency_cm-1": 89, "symmetry": "Bg", "relative_intensity": null, "raman_active": true, "kinetic_energy": "Ba 99%"}, {"frequency_cm-1": 89, "symmetry": "Ag", "relative_intensity": null, "raman_active": true, "kinetic_energy": "Ba 98%"}, {"frequency_cm-1": 93, "symmetry": "Au (∥ b)", "relative_intensity": 0, "raman_active": false, "kinetic_energy": "Ba 98%"}, {"frequency_cm-1": 95, "symmetry": "Bg", "relative_intensity": null, "raman_active": true, "kinetic_energy": "Ba 97%"}, {"frequency_cm-1": 96, "symmetry": "Ag", "relative_intensity": null, "raman_active": true, "kinetic_energy": "Ba 86%"}, {"frequency_cm-1": 101, "symmetry": "Bu (⊥ b)", "relative_intensity": 0, "raman_active": false, "kinetic_energy": "Ba 89%"}, {"frequency_cm-1": 103, "symmetry": "Au (∥ b)", "relative_intensity": 0, "raman_active": false, "kinetic_energy": "Ba 97%"}, {"frequency_cm-1": 107, "symmetry": "Ag", "relative_intensity": null, "raman_active": true, "kinetic_energy": "Ba 97%"}, {"frequency_cm-1": 108, "symmetry": "Ag", "relative_intensity": null, "raman_active": true, "kinetic_energy": "Ba 99%"}, {"frequency_cm-1": 117, "symmetry": "Bg", "relative_intensity": null, "raman_active": true, "kinetic_energy": "Ba 93%"}, {"frequency_cm-1": 122, "symmetry": "Au (∥ b)", "relative_intensity": 0, "raman_active": false, "kinetic_energy": "Ba 80%"}, {"frequency_cm-1": 122, "symmetry": "Au (∥ b)", "relative_intensity": 1, "raman_active": false, "kinetic_energy": "Ba 76%, Cu 19%"}, {"frequency_cm-1": 122, "symmetry": "Bu (⊥ b)", "relative_intensity": 0, "raman_active": false, "kinetic_energy": "Ba 93%"}, {"frequency_cm-1": 125, "symmetry": "Bu (⊥ b)", "relative_intensity": 0, "raman_active": false, "kinetic_energy": "Ba 95%"}, {"frequency_cm-1": 125, "symmetry": "Bg", "relative_intensity": null, "raman_active": true, "kinetic_energy": "Ba 88%"}, {"frequency_cm-1": 129, "symmetry": "Bg", "relative_intensity": null, "raman_active": true, "kinetic_energy": "Ba 90%"}, {"frequency_cm-1": 135, "symmetry": "Au (∥ b)", "relative_intensity": 25, "raman_active": false, "kinetic_energy": "Cu 37%, O 35%, Ba 28%", "motion": "shifts Cu₂O₇ groups"}, {"frequency_cm-1": 142, "symmetry": "Bu (⊥ b)", "relative_intensity": 21, "raman_active": false, "kinetic_energy": "Cu 44%, O 28%, Ba 28%", "motion": "shifts Cu₂O₇ groups"}, {"frequency_cm-1": 151, "symmetry": "Bu (⊥ b)", "relative_intensity": 7, "raman_active": false, "kinetic_energy": "Cu 36%, Ba 32%, O 32%", "motion": "shifts Cu₂O₇ groups"}, {"frequency_cm-1": 155, "symmetry": "Ag", "relative_intensity": null, "raman_active": true, "kinetic_energy": "Cu 43%, Ba 38%, O 19%"}, {"frequency_cm-1": 155, "symmetry": "Au (∥ b)", "relative_intensity": 0, "raman_active": false, "kinetic_energy": "Cu 45%, O 32%, Ba 24%"}, {"frequency_cm-1": 158, "symmetry": "Ag", "relative_intensity": null, "raman_active": true, "kinetic_energy": "Ba 82%"}, {"frequency_cm-1": 165, "symmetry": "Bu (⊥ b)", "relative_intensity": 24, "raman_active": false, "kinetic_energy": "O 50%, Cu 26%, Ba 24%"}, {"frequency_cm-1": 168, "symmetry": "Ag", "relative_intensity": null, "raman_active": true, "kinetic_energy": "O 76%, Cu 23%", "motion": "turns Cu₂O₇ groups"}, {"frequency_cm-1": 169, "symmetry": "Au (∥ b)", "relative_intensity": 0, "raman_active": false, "kinetic_energy": "O 62%, Ba 22%, Cu 16%"}, {"frequency_cm-1": 170, "symmetry": "Bg", "relative_intensity": null, "raman_active": true, "kinetic_energy": "Cu 60%, O 27%"}, {"frequency_cm-1": 180, "symmetry": "Au (∥ b)", "relative_intensity": 0, "raman_active": false, "kinetic_energy": "O 66%, Cu 23%"}, {"frequency_cm-1": 185, "symmetry": "Bu (⊥ b)", "relative_intensity": 8, "raman_active": false, "kinetic_energy": "O 70%, Cu 18%", "motion": "bends Cu₂O₇ groups"}, {"frequency_cm-1": 187, "symmetry": "Ag", "relative_intensity": null, "raman_active": true, "kinetic_energy": "Cu 45%, O 45%", "motion": "stretches Cu–O symmetrically"}, {"frequency_cm-1": 189, "symmetry": "Bg", "relative_intensity": null, "raman_active": true, "kinetic_energy": "Cu 42%, O 37%, Ba 21%", "motion": "turns Cu₂O₇ groups"}, {"frequency_cm-1": 205, "symmetry": "Bg", "relative_intensity": null, "raman_active": true, "kinetic_energy": "Cu 49%, O 46%"}, {"frequency_cm-1": 209, "symmetry": "Ag", "relative_intensity": null, "raman_active": true, "kinetic_energy": "O 68%, Cu 30%", "motion": "turns Cu₂O₇ groups"}, {"frequency_cm-1": 214, "symmetry": "Bu (⊥ b)", "relative_intensity": 1, "raman_active": false, "kinetic_energy": "O 92%", "motion": "bends Cu₂O₇ groups"}, {"frequency_cm-1": 215, "symmetry": "Au (∥ b)", "relative_intensity": 1, "raman_active": false, "kinetic_energy": "O 84%", "motion": "bends Cu₂O₇ groups"}, {"frequency_cm-1": 218, "symmetry": "Bg", "relative_intensity": null, "raman_active": true, "kinetic_energy": "O 86%", "motion": "turns Cu₂O₇ groups"}, {"frequency_cm-1": 219, "symmetry": "Bu (⊥ b)", "relative_intensity": 0, "raman_active": false, "kinetic_energy": "O 96%", "motion": "bends Cu₂O₇ groups"}, {"frequency_cm-1": 239, "symmetry": "Au (∥ b)", "relative_intensity": 0, "raman_active": false, "kinetic_energy": "O 90%", "motion": "bends Cu₂O₇ groups"}, {"frequency_cm-1": 254, "symmetry": "Ag", "relative_intensity": null, "raman_active": true, "kinetic_energy": "O 91%", "motion": "bends Cu₂O₇ groups"}, {"frequency_cm-1": 256, "symmetry": "Au (∥ b)", "relative_intensity": 1, "raman_active": false, "kinetic_energy": "O 90%", "motion": "bends Cu₂O₇ groups"}, {"frequency_cm-1": 261, "symmetry": "Ag", "relative_intensity": null, "raman_active": true, "kinetic_energy": "O 87%", "motion": "bends Cu₂O₇ groups"}, {"frequency_cm-1": 274, "symmetry": "Bg", "relative_intensity": null, "raman_active": true, "kinetic_energy": "O 88%", "motion": "bends Cu₂O₇ groups"}, {"frequency_cm-1": 281, "symmetry": "Bu (⊥ b)", "relative_intensity": 23, "raman_active": false, "kinetic_energy": "O 70%, Cu 30%", "motion": "bends Cu₂O₇ groups"}, {"frequency_cm-1": 283, "symmetry": "Bg", "relative_intensity": null, "raman_active": true, "kinetic_energy": "O 83%, Cu 15%", "motion": "bends Cu₂O₇ groups"}, {"frequency_cm-1": 312, "symmetry": "Ag", "relative_intensity": null, "raman_active": true, "kinetic_energy": "O 74%, Cu 25%", "motion": "bends Cu₂O₇ groups"}, {"frequency_cm-1": 321, "symmetry": "Au (∥ b)", "relative_intensity": 52, "raman_active": false, "kinetic_energy": "O 75%, Cu 24%", "motion": "bends Cu₂O₇ groups"}, {"frequency_cm-1": 321, "symmetry": "Bu (⊥ b)", "relative_intensity": 4, "raman_active": false, "kinetic_energy": "O 97%", "motion": "bends Cu₂O₇ groups"}, {"frequency_cm-1": 334, "symmetry": "Bg", "relative_intensity": null, "raman_active": true, "kinetic_energy": "O 85%", "motion": "bends Cu₂O₇ groups"}, {"frequency_cm-1": 337, "symmetry": "Au (∥ b)", "relative_intensity": 0, "raman_active": false, "kinetic_energy": "O 93%", "motion": "bends Cu₂O₇ groups"}, {"frequency_cm-1": 340, "symmetry": "Bu (⊥ b)", "relative_intensity": 11, "raman_active": false, "kinetic_energy": "O 93%", "motion": "bends Cu₂O₇ groups"}, {"frequency_cm-1": 364, "symmetry": "Ag", "relative_intensity": null, "raman_active": true, "kinetic_energy": "O 80%, Cu 20%", "motion": "bends Cu₂O₇ groups"}, {"frequency_cm-1": 365, "symmetry": "Bu (⊥ b)", "relative_intensity": 19, "raman_active": false, "kinetic_energy": "O 76%, Cu 24%", "motion": "bends Cu₂O₇ groups"}, {"frequency_cm-1": 379, "symmetry": "Au (∥ b)", "relative_intensity": 1, "raman_active": false, "kinetic_energy": "O 89%", "motion": "bends Cu₂O₇ groups"}, {"frequency_cm-1": 387, "symmetry": "Ag", "relative_intensity": null, "raman_active": true, "kinetic_energy": "O 98%", "motion": "bends Cu₂O₇ groups"}, {"frequency_cm-1": 396, "symmetry": "Bg", "relative_intensity": null, "raman_active": true, "kinetic_energy": "O 82%, Cu 18%", "motion": "bends Cu₂O₇ groups"}, {"frequency_cm-1": 400, "symmetry": "Au (∥ b)", "relative_intensity": 0, "raman_active": false, "kinetic_energy": "O 97%", "motion": "bends Cu₂O₇ groups"}, {"frequency_cm-1": 409, "symmetry": "Bu (⊥ b)", "relative_intensity": 0, "raman_active": false, "kinetic_energy": "O 95%", "motion": "bends Cu₂O₇ groups"}, {"frequency_cm-1": 420, "symmetry": "Bg", "relative_intensity": null, "raman_active": true, "kinetic_energy": "O 94%", "motion": "bends Cu₂O₇ groups"}, {"frequency_cm-1": 438, "symmetry": "Au (∥ b)", "relative_intensity": 6, "raman_active": false, "kinetic_energy": "O 99%", "motion": "stretches Cu–O"}, {"frequency_cm-1": 441, "symmetry": "Bu (⊥ b)", "relative_intensity": 5, "raman_active": false, "kinetic_energy": "O 100%", "motion": "stretches Cu–O"}, {"frequency_cm-1": 467, "symmetry": "Bg", "relative_intensity": null, "raman_active": true, "kinetic_energy": "O 95%", "motion": "stretches Cu–O"}, {"frequency_cm-1": 484, "symmetry": "Ag", "relative_intensity": null, "raman_active": true, "kinetic_energy": "O 98%", "motion": "stretches Cu–O"}, {"frequency_cm-1": 486, "symmetry": "Bu (⊥ b)", "relative_intensity": 100, "raman_active": false, "kinetic_energy": "O 72%, Cu 28%", "motion": "stretches Cu–O antisymmetrically"}, {"frequency_cm-1": 493, "symmetry": "Ag", "relative_intensity": null, "raman_active": true, "kinetic_energy": "O 69%, Cu 31%", "motion": "stretches Cu–O antisymmetrically"}, {"frequency_cm-1": 508, "symmetry": "Au (∥ b)", "relative_intensity": 2, "raman_active": false, "kinetic_energy": "O 75%, Cu 24%", "motion": "stretches Cu–O antisymmetrically"}, {"frequency_cm-1": 510, "symmetry": "Bg", "relative_intensity": null, "raman_active": true, "kinetic_energy": "O 72%, Cu 27%", "motion": "stretches Cu–O antisymmetrically"}, {"frequency_cm-1": 541, "symmetry": "Bu (⊥ b)", "relative_intensity": 44, "raman_active": false, "kinetic_energy": "O 91%", "motion": "stretches Cu–O antisymmetrically"}, {"frequency_cm-1": 542, "symmetry": "Au (∥ b)", "relative_intensity": 0, "raman_active": false, "kinetic_energy": "O 94%", "motion": "stretches Cu–O"}, {"frequency_cm-1": 560, "symmetry": "Ag", "relative_intensity": null, "raman_active": true, "kinetic_energy": "O 75%, Cu 25%", "motion": "stretches Cu–O"}, {"frequency_cm-1": 590, "symmetry": "Bu (⊥ b)", "relative_intensity": 2, "raman_active": false, "kinetic_energy": "O 87%", "motion": "stretches Cu–O"}, {"frequency_cm-1": 595, "symmetry": "Au (∥ b)", "relative_intensity": 19, "raman_active": false, "kinetic_energy": "O 80%, Cu 19%", "motion": "stretches Cu–O antisymmetrically"}, {"frequency_cm-1": 596, "symmetry": "Bg", "relative_intensity": null, "raman_active": true, "kinetic_energy": "O 83%, Cu 16%", "motion": "stretches Cu–O"}]}, "ground_state": {"method": "r²SCAN", "program": "dft", "energy_above_hull_meV_per_atom": 0, "magnetic_order": "none"}, "notes_on_the_results": {"notes": ["The Born charges, as means over directions and each element's atoms, are 2.80 for Ba, 1.51 for Cu and −2.03 for O. A line's dipole needn't follow from the mean Born charges, since their principal values run from 0.07 to 2.46 for Cu and from −4.70 to −1.04 for O."]}, "run_times": {"this_property": ["r²SCAN DFPT Γ-point phonons, permittivity and Born charges with their ground state (26 atoms, 60 k-points, further k-points of its own for the field's response): 2.5 min on 16 vCPUs (AMD EPYC)."]}}